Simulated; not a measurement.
{"formula": "BaAgB9O15", "space_group": "R3c", "property": "Bader charges", "method": {"name": "r²SCAN, with Bader's analysis of the density", "program": "our DFT code", "known_error": "In our tests on over 100 crystals, our DFT code's and VASP's mean charges of an element differed by 0.01 e in the median, and by about 0.3 e at most, in perchlorates, where our DFT code's match a calculation with all the electrons."}, "notes": ["A Bader charge is not an oxidation state: in a salt it's usually smaller, and in an alloy it also counts how the atoms share the space.", "Our own script averages the atoms' charges, and gives any maximum of the density on a bond between two like atoms of a non-metal or metalloid to those atoms.", "The remaining notes are on the crystal's structure and ground state.", "r²SCAN puts Cu's and Ag's filled d levels too high, so such a compound's gap is typically 0.8 to 1.5 eV too narrow, and can close."], "structure": {"cell": {"a": 11.238, "c": 17.462}, "sites": [["Ag", "6a", 0, 0, 0.009], ["Ba", "6a", 0, 0, 0.2153], ["B", "18b", 0.0539, 0.4504, 0.0374], ["B", "18b", 0.1075, 0.3351, 0.7636], ["B", "18b", 0.1188, 0.3804, 0.1528], ["O", "18b", 0.0082, 0.2522, 0.1481], ["O", "18b", 0.0866, 0.4097, 0.3804], ["O", "18b", 0.094, 0.5353, 0.976], ["O", "18b", 0.1507, 0.4744, 0.0936], ["O", "18b", 0.2041, 0.4272, 0.2143]], "relaxed_in": "r²SCAN", "starting_structure": "a guess, made by putting other elements into another crystal's structure, and relaxing or resizing it with learned potentials"}, "values": {"mean_charges_e": {"Ag": 0.74, "Ba": 1.74, "B": 2.43, "O": -1.62}, "mean_basin_volumes_Å3": {"Ag": 21.3, "Ba": 25.9, "B": 1.5, "O": 16.2}}, "ground_state": {"method": "r²SCAN", "program": "our DFT code", "energy_above_hull_meV_per_atom": 0, "magnetic_order": "none"}, "notes_on_the_results": {"notes": ["The basins leave out 5% of the cell, where the density is under 0.001 electrons per bohr³."]}, "run_times": {"this_property": ["Our DFT code, r²SCAN single point with Bader charges (52 atoms, 80 k-points): 45 s on 16 vCPUs (AMD EPYC)."]}}